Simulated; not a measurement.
{"material": "P4₂/mnm IrO₂(110) on Pnma SrIn₂O₄(001)", "family": "metals on semiconductors and insulators", "design": {"substrate": "SrIn2O4", "film": "IrO2", "fit": 1}, "method": "One abrupt interface between two stoichiometric slabs in vacuum, at 0 K, with the film strained to the substrate. Indices are on the axes of each space group's standard setting. Each crystal was relaxed beforehand in r²SCAN+rVV10 in VASP. The learned potential PET-MAD ranked its faces and endings, and with D3 chose the arrangement, and but for magnetic metals and some other magnets set the film's thinning and inner displacements and each slab's far face, which DFT holds as they are. r²SCAN+rVV10 in our DFT code (PAW, 480 eV, dipole correction) relaxed up to 6 Å on each side of the interface, and the same atoms of each slab alone, for up to three pairs of endings. The values are those of the pair with the highest work of separation less the cost of its two cuts, which is the potential's less what the bare slabs gain in DFT. Band edges are those of the unstrained bulk crystals in HSE06, plus any spin–orbit shift from r²SCAN in VASP, lined up by the atoms' potentials in each slab's middle, and followed to the interface along any field there.", "check_against_measurements": {"summary": "The barriers were compared with published measurements on 249 pairs, whatever face was measured and with a pair's two barriers related by its measured gap, and were 0.45 eV off for electrons and 0.53 for holes (root mean square), with the largest misses on wide gaps. Their differences between two substrates under one metal beat predicting none, though for electrons only narrowly without the gaps of over 5 eV, but those between two metals on one substrate didn't: they were 0.44 eV off against 0.38, though 70% of those measured at 0.2 eV or more had the right sign. The works were compared with those of 62 pairs, mostly from liquid drops on ceramics or glass and then raised by 28% (the median by which the solid metals' calculated surface energies exceed their liquids' measured surface tensions), and were 0.76 J/m² too high on average, most of all on nitrides, SiC and diamond, and their differences were worse than predicting none (1.04 against 0.54 J/m²). The dipole is unchecked. Where two metals' barriers were calculated to differ by 0.65 eV or more, the measured difference was typically a third of that, so a ranking of metals is the calculation's, and may not hold in real contacts. The 25 electron barriers that were calculated at 0.6 eV or less, with 1.5 eV or more for holes, were 0.5 eV too low on average. About a fifth of the library was added after this comparison: most of its magnets, ordered alloys and semimetals, every crystal of over 24 atoms, and those with Pr, Nd or a noble gas. Eleven electron barriers with those metals, seven of them Cr's, were then 0.77 eV off, or 0.43 without Cr on BN, which was 2.2 eV too low. Three more were stopped unfinished.", "properties": {"electron barrier": {"bar": "missed, with an error in a change of substrate of 0.63 eV, against a bar of 0.40 and 1.31 for predicting no change", "least_change_taken_as_resolved": "0.65 eV"}, "hole barrier": {"bar": "missed, with an error in a change of substrate of 0.80 eV, against a bar of 0.40 and 1.71 for predicting no change", "least_change_taken_as_resolved": "0.8 eV"}}, "failed": {"a barrier's change between two metals on one substrate": "an error of 0.44 eV, against a bar of 0.40 and 0.38 for predicting no change", "work of separation": "an error in a change of 1.04 J/m², against a bar of 0.45 and 0.54 for predicting no change"}}, "known_limit": "Against measurements of liquid metals on crystals with a gap, this method's works of separation did worse than predicting no change. They are those of ideal, clean faces, and can be many times the measured ones, above all on diamond, SiC and nitrides.", "warnings": ["Only those faces of SrIn₂O₄ that have small cells were tried, so it may have one of lower energy.", "Nothing tests how far the two crystals would react in time, or whether this interface could be grown. Other faces, endings or oxygen contents can give very different values."], "caution": "Some of these results are doubtful; see the notes after them.", "substrate": {"formula": "SrIn2O4", "space_group": "Pnma", "lattice_lengths_A": [9.829, 3.275, 11.516], "face": "(001)", "cells_in_the_ending": 1, "outer_planes_before_relaxing": "O, SrO at 0.7 Å, In₂ at 1.3 Å, O at 1.6 Å", "on_the_relaxed_bare_face": "each element's outermost atom lies at a depth of 0.0 Å for O, 0.7 Å for Sr and 1.0 Å for In", "hse06_gap_eV": 3.49, "r2scan_rvv10_gap_without_spin_orbit_coupling_eV": 2.58, "spin_orbit_coupling_included": true, "bare_ionisation_energy_eV": 6.8, "bare_electron_affinity_eV": 3.31}, "film": {"formula": "IrO2", "space_group": "P4_2/mnm", "lattice_lengths_A": [4.47, 4.47, 3.159], "face": "(110)", "cells_in_the_ending": 1, "outer_planes_before_relaxing": "O, Ir₂O₂ at 1.2 Å, O at 2.4 Å", "on_the_relaxed_bare_face": "each element's outermost atom lies at a depth of 0.0 Å for O and 1.1 Å for Ir", "note": "The lattice lengths are the unstrained crystal's, and the bare levels the strained film's.", "bare_work_function_eV": 6.16}, "fit": "3 cells of IrO₂(110) on 2 of SrIn₂O₄(001), with [1-10] along [010], in 64.4 Å² and 184 atoms; the film is strained by +3.7% and +3.6% in the plane and −1.4% along its normal", "values": {"electron_barrier_eV": 1.17, "hole_barrier_eV": 2.32, "work_of_separation_J_per_m2": 1.65, "shortest_distance_across_A": 1.9, "interface_dipole_eV": 1.68}, "standard_errors": {}, "definitions": {"electron_barrier_eV": "The substrate's conduction edge less the Fermi level.", "hole_barrier_eV": "The Fermi level less the substrate's valence edge.", "work_of_separation_J_per_m2": "The energy to part the interface into two relaxed slabs, with the film still strained.", "shortest_distance_across_A": "The shortest distance between an atom of the substrate and one of the film.", "interface_dipole_eV": "How far joining raises the film's levels against the substrate's, from where a common vacuum level puts them."}, "search": ["the learned potential PET-MAD, with D3's dispersion, relaxed 32 placings, and has a work of separation of 1.44 J/m² for this one", "SrIn₂O₄ ends, before relaxing and in one cell of its face, in O, SrO at 0.7 Å, In₂ at 1.3 Å, O at 1.6 Å", "IrO₂ ends, before relaxing and in one cell of its face, in O, Ir₂O₂ at 1.2 Å, O at 2.4 Å"], "other_endings": [], "bonding": "shortest distance across 1.90 Å (Ir–O, the film's atom first); contacts within 1.17 times their covalent radii and 0.7 Å of both atoms' shortest: Ir–O 4.7 per nm² at 1.90–2.12 Å, O–Sr 7.8 per nm² at 2.45–2.96 Å", "structure": {"cell_A": [[6.55, 0.0, 0.0], [0.0, 9.829, 0.0], [0.0, 0.0, 48.0]], "symbols": "O O Sr In In O O O O In In Sr O O O O Sr In In O O O O In In Sr O O O O Sr In In O O O O In In Sr O O O O Sr In In O O O O In In Sr O O O O Sr In In O O O O In In Sr O O O O Sr In In O O O O In In Sr O O O O Sr In In O O O O In In Sr O O O O Sr In In O O O O In In Sr O O O Ir Ir O O O O Ir Ir O O O O Ir Ir O O O O Ir Ir O O O O Ir Ir O O O O Ir Ir O O O O Ir Ir O O O O Ir Ir O O O O Ir Ir O O O O Ir Ir O O O O Ir Ir O O O O Ir Ir O O O", "substrate_atoms": 112, "positions_from_the_learned_potential_A": [[0.82, 9.71, 6.71], [2.46, 2.83, 7.32], [0.82, 7.48, 7.45], [0.82, 4.0, 7.82], [2.46, 0.72, 7.69], [2.45, 5.59, 7.91], [2.46, 8.48, 8.92], [0.82, 1.16, 9.31], [0.82, 4.18, 9.92], [0.82, 9.05, 10.29], [2.46, 5.62, 10.29], [2.46, 2.37, 10.76], [0.82, 6.92, 10.94], [2.46, 9.59, 11.58], [2.46, 4.69, 12.29], [0.82, 2.03, 12.86], [2.46, 7.31, 13.03], [2.46, 0.69, 13.51], [0.82, 4.12, 13.56], [0.82, 9.04, 13.93], [0.82, 6.11, 14.55], [2.46, 3.72, 15.03], [2.46, 0.79, 15.65], [2.46, 5.71, 16.01], [0.82, 9.14, 16.07], [0.82, 2.51, 16.55], [2.46, 7.8, 16.71], [0.82, 5.13, 17.29], [0.82, 0.22, 18.04], [2.46, 2.88, 18.62], [0.82, 7.43, 18.79], [0.82, 4.23, 19.27], [2.46, 0.8, 19.32], [2.46, 5.71, 19.69], [2.46, 8.64, 20.31], [0.82, 1.19, 20.79], [0.82, 4.12, 21.41], [0.82, 9.03, 21.77], [2.46, 5.6, 21.83], [2.46, 2.4, 22.3], [0.82, 6.95, 22.47], [2.46, 9.61, 23.05], [2.46, 4.67, 23.76], [0.8, 1.98, 24.29], [2.43, 7.35, 24.56], [2.5, 0.77, 24.95], [0.85, 4.06, 25.0], [1.04, 9.42, 25.93], [0.93, 6.05, 26.16], [2.46, 3.39, 26.32], [2.49, 0.31, 28.6], [2.51, 5.43, 27.47], [0.95, 8.68, 28.07], [0.7, 2.19, 27.91], [2.3, 7.16, 28.67], [2.02, 3.81, 28.95], [4.09, 9.71, 6.71], [5.73, 2.83, 7.32], [4.09, 7.48, 7.45], [4.09, 4.0, 7.82], [5.73, 0.72, 7.69], [5.73, 5.59, 7.91], [5.73, 8.48, 8.92], [4.09, 1.16, 9.31], [4.09, 4.18, 9.92], [4.09, 9.05, 10.29], [5.73, 5.62, 10.29], [5.73, 2.37, 10.76], [4.09, 6.92, 10.94], [5.73, 9.59, 11.58], [5.73, 4.69, 12.29], [4.09, 2.03, 12.86], [5.73, 7.31, 13.03], [5.73, 0.69, 13.51], [4.09, 4.12, 13.56], [4.09, 9.04, 13.93], [4.09, 6.11, 14.55], [5.73, 3.72, 15.03], [5.73, 0.79, 15.65], [5.73, 5.71, 16.01], [4.09, 9.14, 16.07], [4.09, 2.51, 16.55], [5.73, 7.8, 16.71], [4.09, 5.13, 17.29], [4.09, 0.22, 18.04], [5.73, 2.88, 18.62], [4.09, 7.43, 18.79], [4.09, 4.23, 19.27], [5.73, 0.8, 19.32], [5.73, 5.71, 19.69], [5.73, 8.64, 20.31], [4.09, 1.19, 20.79], [4.09, 4.12, 21.41], [4.09, 9.03, 21.77], [5.73, 5.6, 21.83], [5.73, 2.4, 22.3], [4.09, 6.95, 22.47], [5.73, 9.61, 23.05], [5.76, 4.73, 23.78], [4.12, 2.02, 24.25], [5.69, 7.35, 24.62], [5.73, 0.7, 25.07], [4.13, 4.07, 25.02], [3.95, 9.12, 25.54], [4.03, 6.07, 25.85], [5.84, 3.75, 26.44], [5.3, 1.06, 27.05], [5.71, 5.8, 27.38], [4.26, 9.22, 27.76], [4.05, 2.7, 28.19], [5.76, 7.91, 27.28], [4.23, 5.0, 28.37], [2.46, 0.24, 41.29], [5.74, 0.24, 40.09], [2.46, 1.88, 40.18], [4.5, 1.88, 40.23], [0.42, 1.88, 40.22], [2.47, 0.24, 38.96], [5.74, 0.24, 38.19], [2.47, 0.24, 37.03], [5.74, 1.88, 37.02], [1.22, 1.88, 37.03], [3.71, 1.88, 37.03], [5.74, 0.24, 35.84], [2.47, 0.24, 35.07], [5.74, 0.23, 33.89], [2.48, 1.87, 33.89], [4.5, 1.86, 33.9], [0.44, 1.87, 33.89], [2.48, 0.25, 32.67], [5.71, 0.21, 31.95], [2.49, 0.29, 30.71], [5.77, 1.86, 30.8], [1.23, 1.9, 30.72], [3.71, 1.95, 30.65], [5.82, 0.13, 29.49], [2.46, 3.52, 41.29], [5.74, 3.52, 40.09], [2.46, 5.16, 40.18], [4.5, 5.16, 40.23], [0.42, 5.16, 40.22], [2.47, 3.52, 38.96], [5.74, 3.52, 38.19], [2.47, 3.52, 37.03], [5.74, 5.15, 37.02], [1.22, 5.15, 37.03], [3.71, 5.16, 37.03], [5.74, 3.52, 35.84], [2.47, 3.52, 35.07], [5.74, 3.5, 33.91], [2.47, 5.16, 33.89], [4.5, 5.15, 33.91], [0.44, 5.15, 33.9], [2.5, 3.51, 32.73], [5.72, 3.48, 31.99], [2.41, 3.64, 30.8], [5.74, 5.14, 30.83], [1.19, 5.23, 30.91], [3.67, 5.19, 30.83], [5.86, 3.47, 29.65], [2.46, 6.8, 41.29], [5.74, 6.8, 40.09], [2.46, 8.43, 40.18], [4.5, 8.43, 40.23], [0.42, 8.43, 40.22], [2.47, 6.8, 38.96], [5.74, 6.79, 38.19], [2.47, 6.79, 37.03], [5.74, 8.43, 37.02], [1.22, 8.43, 37.03], [3.71, 8.43, 37.03], [5.74, 6.79, 35.84], [2.47, 6.79, 35.07], [5.74, 6.78, 33.9], [2.47, 8.43, 33.87], [4.5, 8.43, 33.9], [0.44, 8.42, 33.88], [2.49, 6.82, 32.69], [5.7, 6.78, 31.99], [2.45, 6.87, 30.71], [5.75, 8.39, 30.78], [1.22, 8.48, 30.65], [3.72, 8.46, 30.62], [5.86, 6.73, 29.65]], "relaxed_positions_A": [[0.82, 9.71, 6.71], [2.46, 2.83, 7.32], [0.82, 7.48, 7.45], [0.82, 4.0, 7.82], [2.46, 0.72, 7.69], [2.45, 5.59, 7.91], [2.46, 8.48, 8.92], [0.82, 1.16, 9.31], [0.82, 4.18, 9.92], [0.82, 9.05, 10.29], [2.46, 5.62, 10.29], [2.46, 2.37, 10.76], [0.82, 6.92, 10.94], [2.46, 9.59, 11.58], [2.46, 4.69, 12.29], [0.82, 2.03, 12.86], [2.46, 7.31, 13.03], [2.46, 0.69, 13.51], [0.82, 4.12, 13.56], [0.82, 9.04, 13.93], [0.82, 6.11, 14.55], [2.46, 3.72, 15.03], [2.46, 0.79, 15.65], [2.46, 5.71, 16.01], [0.82, 9.14, 16.07], [0.82, 2.51, 16.55], [2.46, 7.8, 16.71], [0.82, 5.13, 17.29], [0.82, 0.22, 18.04], [2.46, 2.88, 18.62], [0.82, 7.43, 18.79], [0.82, 4.23, 19.27], [2.46, 0.8, 19.32], [2.46, 5.71, 19.69], [2.46, 8.64, 20.31], [0.82, 1.19, 20.79], [0.82, 4.12, 21.41], [0.82, 9.03, 21.77], [2.46, 5.6, 21.83], [2.46, 2.4, 22.3], [0.82, 6.95, 22.47], [2.46, 9.61, 23.05], [2.46, 4.68, 23.76], [0.8, 1.99, 24.29], [2.43, 7.34, 24.56], [2.5, 0.76, 24.95], [0.84, 4.07, 25.0], [1.03, 9.39, 25.9], [0.93, 6.04, 26.16], [2.46, 3.4, 26.32], [2.49, 0.31, 28.59], [2.51, 5.44, 27.48], [0.95, 8.69, 28.05], [0.7, 2.21, 27.9], [2.31, 7.19, 28.66], [2.04, 3.81, 28.94], [4.09, 9.71, 6.71], [5.73, 2.83, 7.32], [4.09, 7.48, 7.45], [4.09, 4.0, 7.82], [5.73, 0.72, 7.69], [5.73, 5.59, 7.91], [5.73, 8.48, 8.92], [4.09, 1.16, 9.31], [4.09, 4.18, 9.92], [4.09, 9.05, 10.29], [5.73, 5.62, 10.29], [5.73, 2.37, 10.76], [4.09, 6.92, 10.94], [5.73, 9.59, 11.58], [5.73, 4.69, 12.29], [4.09, 2.03, 12.86], [5.73, 7.31, 13.03], [5.73, 0.69, 13.51], [4.09, 4.12, 13.56], [4.09, 9.04, 13.93], [4.09, 6.11, 14.55], [5.73, 3.72, 15.03], [5.73, 0.79, 15.65], [5.73, 5.71, 16.01], [4.09, 9.14, 16.07], [4.09, 2.51, 16.55], [5.73, 7.8, 16.71], [4.09, 5.13, 17.29], [4.09, 0.22, 18.04], [5.73, 2.88, 18.62], [4.09, 7.43, 18.79], [4.09, 4.23, 19.27], [5.73, 0.8, 19.32], [5.73, 5.71, 19.69], [5.73, 8.64, 20.31], [4.09, 1.19, 20.79], [4.09, 4.12, 21.41], [4.09, 9.03, 21.77], [5.73, 5.6, 21.83], [5.73, 2.4, 22.3], [4.09, 6.95, 22.47], [5.73, 9.61, 23.05], [5.76, 4.73, 23.78], [4.12, 2.02, 24.25], [5.7, 7.36, 24.62], [5.73, 0.7, 25.05], [4.13, 4.07, 25.02], [3.95, 9.12, 25.53], [4.03, 6.07, 25.86], [5.84, 3.76, 26.44], [5.31, 1.05, 27.03], [5.7, 5.8, 27.39], [4.26, 9.22, 27.76], [4.05, 2.7, 28.17], [5.76, 7.91, 27.29], [4.23, 5.0, 28.4], [2.45, 0.23, 41.26], [5.73, 0.23, 40.06], [2.46, 1.87, 40.16], [4.49, 1.87, 40.2], [0.42, 1.87, 40.19], [2.46, 0.23, 38.93], [5.73, 0.23, 38.16], [2.46, 0.23, 37.0], [5.73, 1.87, 36.99], [1.21, 1.87, 37.0], [3.7, 1.87, 37.0], [5.74, 0.23, 35.81], [2.46, 0.23, 35.04], [5.74, 0.22, 33.87], [2.47, 1.86, 33.87], [4.5, 1.86, 33.89], [0.43, 1.86, 33.87], [2.48, 0.24, 32.67], [5.72, 0.2, 31.93], [2.49, 0.29, 30.71], [5.77, 1.86, 30.79], [1.23, 1.9, 30.74], [3.72, 1.94, 30.67], [5.83, 0.13, 29.47], [2.45, 3.51, 41.26], [5.73, 3.51, 40.06], [2.46, 5.15, 40.16], [4.49, 5.15, 40.2], [0.42, 5.15, 40.19], [2.46, 3.51, 38.93], [5.73, 3.51, 38.16], [2.46, 3.51, 37.0], [5.73, 5.14, 36.99], [1.21, 5.14, 37.0], [3.7, 5.15, 37.0], [5.74, 3.51, 35.81], [2.46, 3.51, 35.04], [5.74, 3.49, 33.89], [2.47, 5.14, 33.88], [4.5, 5.13, 33.9], [0.43, 5.14, 33.89], [2.51, 3.5, 32.73], [5.72, 3.48, 31.97], [2.42, 3.63, 30.8], [5.74, 5.14, 30.82], [1.19, 5.23, 30.9], [3.68, 5.19, 30.83], [5.86, 3.47, 29.64], [2.45, 6.79, 41.26], [5.73, 6.79, 40.06], [2.46, 8.42, 40.16], [4.49, 8.42, 40.2], [0.42, 8.42, 40.19], [2.46, 6.79, 38.93], [5.73, 6.78, 38.16], [2.46, 6.78, 37.0], [5.73, 8.42, 36.99], [1.21, 8.42, 37.0], [3.7, 8.42, 37.0], [5.74, 6.78, 35.81], [2.46, 6.78, 35.04], [5.74, 6.77, 33.89], [2.47, 8.42, 33.86], [4.5, 8.41, 33.88], [0.43, 8.41, 33.86], [2.49, 6.79, 32.69], [5.7, 6.78, 31.98], [2.45, 6.86, 30.72], [5.75, 8.38, 30.78], [1.23, 8.47, 30.68], [3.73, 8.45, 30.65], [5.85, 6.72, 29.64]], "largest_force_eV_per_A": 0.019}, "notes_on_the_results": {"warnings": ["The joined cell has rearranged, moving an atom of O in SrIn₂O₄ by 1.8 Å, and another search could end elsewhere.", "The crystals have begun to react or mix, and the values include that. These atoms have lost at least half of their shortest bonds to their own crystal, and are bonded to the other: 1 O of SrIn₂O₄ (from In to Ir)."]}, "run_times": ["structure search with the learned potential PET-MAD and D3 (184 atoms): 412 s on 16 vCPUs (AMD EPYC).", "r²SCAN+rVV10 potentials and edges of a bulk crystal in our DFT code (28 atoms): 10 s on 16 vCPUs (AMD EPYC).", "HSE06 band edges of a bulk crystal in our DFT code (28 atoms): 8 s on 60 vCPUs (AMD EPYC).", "r²SCAN+rVV10 relaxation of a slab in our DFT code, 3 runs (72 to 184 atoms): 136 to 1,245 s each on 16 vCPUs (Intel Xeon).", "r²SCAN+rVV10 single point of a slab in our DFT code (184 atoms): 313 s on 60 vCPUs (Intel Xeon).", "r²SCAN+rVV10 single point of a slab in our DFT code, 2 runs (72 to 112 atoms): 251 to 258 s each on 16 vCPUs (Intel Xeon)."]}